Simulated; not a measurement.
{"property": "ideal shear strength", "host": "ZrO2", "host_structure": "baddeleyite", "load": "shear on (1 1 0) along [0 0 1]", "series": ["Ideal strengths of baddeleyite ZrO2", "The ideal strength of baddeleyite crystals in shear on (1 1 0) along [0 0 1]"], "definition": "The crystal's (1 1 0) planes, whose normal is z, are sheared evenly towards [0 0 1], which is x, with its atoms and the other five stresses relaxed. The ideal strength is the first peak of the true stress against the engineering strain, along a path that keeps the cell's periodicity and the symmetry that the load leaves. It is an upper bound for a crystal with no defects, and real ones usually fail far below it.", "method": "r²SCAN, PBEsol and RPBE each relaxed the crystal and followed its own path, in VASP 6.6.1 (a patched build), in a cell of 12 atoms with 128 k-points and Gaussian smearing of 0.07 eV. All values are from plane waves to 600 eV and the PAW datasets Zr_sv_GW and O_GW_new. Stresses were corrected for the basis's Pulay stress. An optimiser of ours relaxed whatever the load's symmetry leaves free, until what was left should change the stress by about 1% or 0.02 GPa, though a point, even the peak, can be some 6% high where the crystal is about to give way. The highest point was then nudged, within that symmetry, and relaxed again more tightly. A fall of under 2% or 0.03 GPa isn't counted as a peak. The peak is the highest calculated point, so its strain can be off by half a step, and its stress can be about 2% low. HSE06 is a single point at r²SCAN's peak, on 20 k-points. Its stress is the slope of its energy along that path, with r²SCAN's change to the finer mesh added, so it only estimates its own peak. The runs had no spin. r²SCAN's path was tested near its highest stress, and further back if it was unstable there. The test took the phonons by finite displacements (Phonopy), at Γ alone, and long waves in every direction from the elastic constants under that stress. It misses instabilities at other wavevectors, and any that has healed by that strain. Wavevectors are in the conventional cell's reciprocal vectors. Gaps are those on the k-mesh. There is no spin–orbit coupling, zero-point motion or temperature.", "known_errors": "On the cases calculated so far, the main method missed its check against published measurements, most of them taken from abstracts or at second hand: a crystal's lowest limit in shear differed from the stress at an indenter's first pop-in by 38% (1.9 GPa) at the median of 22 crystals, and was the higher in 12, and the order was right in 83% of the pairs whose measurements differ by over 30%. In a sample of cases, a finer k-mesh with less smearing moved most peaks by under 1%, but several metals' by up to 7%. Where a curve pauses, the mesh can also decide whether that pause counts as the first peak, and so change the value severalfold. Single points in a second code, our DFT code, on the same structures gave most peak stresses within 2%, and all over 1 GPa within 6%. Where PBEsol's peak was estimated in the same way as HSE06's, as a test, it missed that functional's own by 1% at the median, but by over 10% in a few cases.", "peak_stress_GPa": {"r2SCAN": 9.63, "PBEsol": 11.4, "RPBE": 5.15, "HSE06": 9.41}, "agreement": "The methods span 6.25 GPa, or 70% of their mean size.", "strain_at_the_peak_percent": {"r2SCAN": 13.1, "PBEsol": 16.6, "RPBE": 11.0}, "how_the_path_ends": {"r2SCAN": "The stress falls steeply or the crystal gives way between the peak and a strain of 13.6%.", "PBEsol": "The stress falls steeply or the crystal gives way between the peak and a strain of 17.1%.", "RPBE": "The stress passes through a smooth peak."}, "earlier_instability": "In r²SCAN no tested phonon or long wave is clearly unstable at a strain of 12.2%, where the stress is 96% of its highest.", "peak_stress_over_modulus_under_this_load_r2SCAN": 0.121, "unstrained_crystal": {"space_group": "P2_1/c (14)", "conventional_cell_to_which_the_indices_refer": {"r2SCAN": {"a_ang": 5.154, "b_ang": 5.225, "c_ang": 5.331, "beta": 99.4}, "PBEsol": {"a_ang": 5.13, "b_ang": 5.212, "c_ang": 5.297, "beta": 99.61}, "RPBE": {"a_ang": 5.229, "b_ang": 5.27, "c_ang": 5.431, "beta": 99.72}}, "modulus_under_this_load_from_the_elastic_constants_r2SCAN_GPa": 80, "the_same_from_a_parabola_through_the_path's_first_three_points_r2SCAN_GPa": 80, "structure_r2SCAN": {"cell_ang": [[-0.842, 3.546, 3.644], [0.0, -3.745, 3.644], [5.331, 0.0, 0.0]], "atoms_ang": ["Zr 0.886 0.822 1.159", "Zr 0.938 0.538 4.613", "Zr 3.603 -1.020 6.129", "Zr 3.551 -0.736 2.675", "O 1.781 -1.002 1.463", "O 0.043 0.184 6.428", "O 2.708 0.804 5.825", "O 4.446 -0.382 0.860", "O 2.169 -1.241 4.398", "O -0.345 0.988 2.943", "O 2.320 1.042 2.890", "O 4.834 -1.187 4.346"]}}, "path_r2SCAN": {"columns": ["strain_percent", "stress_GPa", "energy_meV_per_atom", "volume_change_percent", "strain_along_z_percent", "the_Zr–O_bond_that_stretches_most_ang", "gap_eV"], "rows": ["0.0 | 0.0 | 0.0 | 0.0 | 0.0 | 2.162 | 4.14", "1.4 | 1.12 | 0.6 | -0.1 | 0.0 | 2.179 | 4.17", "3.5 | 2.81 | 3.6 | -0.3 | 0.1 | 2.205 | 4.22", "7.0 | 5.57 | 14.4 | -0.5 | 0.2 | 2.257 | 4.32", "8.8 | 6.89 | 22.4 | -0.6 | 0.2 | 2.289 | 4.32", "10.5 | 8.15 | 32.1 | -0.7 | 0.3 | 2.323 | 4.28", "12.2 | 9.27 | 43.3 | -0.8 | 0.4 | 2.365 | 4.23", "13.1 | 9.63 | 49.0 | -0.5 | 0.5 | 2.387 | 4.22"]}, "tests_of_stability_r2SCAN": {"columns": ["strain_percent", "lowest_phonon", "stiffness_of_the_softest_long_wave_GPa"], "rows": ["12.2 | 3.55 THz at Γ | 29.6"]}, "path_PBEsol_strain_percent_and_stress_GPa": "0.0 0.0; 1.4 1.09; 3.5 2.73; 7.0 5.44; 10.5 8.04; 12.2 9.22; 14.0 10.3; 15.8 11.1; 16.6 11.4", "path_RPBE_strain_percent_and_stress_GPa": "0.0 0.01; 1.4 0.89; 3.5 2.18; 7.0 4.09; 8.8 4.77; 10.5 5.13; 11.0 5.15; 12.2 5.05; 14.0 4.2", "at_the_highest_stress_r2SCAN": {"space_group": "P-1 (2)", "stresses_xx_yy_zz_yz_xz_xy_GPa_tension_positive": [0.0, 0.01, 0.02, 0.0, 9.63, 0.01], "bonds_in_the_cell_with_their_lengths_unstrained_and_here_ang": ["2 Zr–O: 2.16 to 2.39", "2 Zr–O: 2.26 to 2.44", "1 O–O: 2.59 to 2.65", "2 Zr–O: 2.27 to 2.32", "2 Zr–O: 2.15 to 2.19", "2 Zr–O: 2.16 to 2.19", "4 O–O: 2.55 to 2.58", "6 more sets", "2 Zr–O: 2.15 to 2.11", "2 Zr–O: 2.17 to 2.12", "2 Zr–O: 2.27 to 2.14"], "structure": {"cell_ang": [[-0.316, 3.453, 3.661], [0.431, -3.792, 3.661], [5.315, 0.0, 0.0]], "atoms_ang": ["Zr 1.073 0.768 1.118", "Zr 1.494 0.472 4.571", "Zr 4.358 -1.107 6.204", "Zr 3.937 -0.812 2.751", "O 1.892 -1.040 1.541", "O 0.945 -0.046 6.454", "O 3.538 0.701 5.782", "O 4.486 -0.294 0.868", "O 2.698 -1.321 4.422", "O 0.056 0.915 2.972", "O 2.732 0.982 2.900", "O 5.374 -1.255 4.350"]}}, "gaps_there_on_HSE06's_mesh_eV": {"HSE06": 5.27, "r2SCAN": 4.22}, "run_times": ["r²SCAN relaxation of the crystal, in VASP (12 atoms): 564 s on 32 vCPUs (AMD EPYC).", "r²SCAN relaxations along the path, in VASP, 4 runs (12 atoms): 933 to 1,390 s each on 32 vCPUs (AMD EPYC, Intel Xeon).", "HSE06 single point at the peak, in VASP (12 atoms): 1,671 s on 32 vCPUs (AMD EPYC).", "r²SCAN single point at the peak, in VASP (12 atoms): 28 s on 32 vCPUs (AMD EPYC).", "r²SCAN phonons and stiffness of the unstrained crystal, in VASP (24 atoms): 2,912 s on 32 vCPUs (AMD EPYC).", "r²SCAN phonons and stiffness of the strained crystal, in VASP (12 atoms): 2,563 s on 32 vCPUs (AMD EPYC).", "PBEsol relaxation of the crystal, in VASP (12 atoms): 234 s on 32 vCPUs (Intel Xeon).", "PBEsol relaxations along the path, in VASP, 2 runs (12 atoms): 1,235 to 1,421 s each on 32 vCPUs (AMD EPYC).", "RPBE relaxation of the crystal, in VASP (12 atoms): 191 s on 32 vCPUs (Intel Xeon).", "RPBE relaxations along the path, in VASP, 2 runs (12 atoms): 451 to 1,445 s each on 32 vCPUs (AMD EPYC)."]}